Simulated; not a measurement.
{"title": "Diffusion of S through Ni₂Al₃, as an interstitial", "series": ["Light impurities in Ni₂Al₃, between the sites", "S in intermetallic compounds, between the sites"], "method": "Plane-wave PAW DFT in VASP 6.6.1, in a neutral periodic cell of the ideal crystal, of fixed size, with no spin–orbit coupling. The supercells have no spin, though PBEsol tested the guest's main structures for a moment. The learned potentials PET-MAD-S 1.6 and PET-OMat-S 1.0 proposed structures and shaped the optimiser's steps, and give none of the values. r²SCAN relaxed them with quicker settings: a coarse 2×2×2 k-mesh, a smearing of 0.2 eV, a cutoff of 400 eV, and softer PAW datasets, some with fewer semicore shells. Those also gave the guest's force constants, by central differences with the host held still. Its final energies are single points at 500 eV, with the recommended or harder datasets, on a 5×5×5 mesh in the coarse mesh's density (Harris's energy), extrapolated from a smearing of 0.1 eV to none. For those each structure was given any symmetry that it had within 0.1 Å, and stretched to those datasets' lattice, which was relaxed at 800 eV. r²SCAN+rVV10, PBEsol and RPBE gave single points at those structures on the coarse mesh, stretched to each one's own lattice (for r²SCAN+rVV10 only to first order, by the pressure), and take r²SCAN's correction for the mesh and its force constants. Each relaxed its own gases and elements.", "search": "Between them the potentials found 39 forms and tried 166 paths. r²SCAN's runs on those that could matter numbered 60 for single points, 5 for relaxations and 10 for searches for saddles. Each new saddle that converged was followed down to its ends. Twenty random cases were searched again, harder and from another seed but with the same potentials. They gave no path that was over 0.02 eV (1%) lower. The guest may push out a host atom that stays near, but the crystal has no other defect. In a real film, grain boundaries are often much faster than the lattice.", "definitions": "A migration barrier is the highest saddle of the lowest path found on which the guest can travel without end in those directions, over its lowest form. Directions are on the conventional cell's three axes. The diffusivity is a lone interstitial's, from harmonic transition-state theory for each hop found, summed over the crystal's network of them. It counts only the guest's own vibrations, and leaves out the host's, tunnelling, recrossing, expansion, melting and changes of phase. The theory fails where a barrier is under a few kT, and an error of 0.1 eV is 0.75 decades at 400 °C. The activation energy and D₀ are those of the tangent to ln D against 1/kT. The permeability is the interstitials' steady flux times a film's thickness, with 1 bar of each named gas on one side and no guest on the other. It assumes a dilute solution, surfaces in equilibrium with the gases, and that no compound of the guest forms, so under a reactive gas it's only a coefficient, to be scaled down to the guest's real activity. A relaxation volume is the defect's swelling of the crystal at a fixed shape: the rise in the cell's pressure times its volume, over the bulk modulus for an even scaling of the perfect crystal. A free crystal's can differ much where the crystal is anisotropic or its atoms shift under pressure, and a small one even in sign. The strain energy is roughly what the even swelling would release, and hasn't been taken off.", "known_errors": "We found no sound measurement for this sort of guest and host, so these values are unchecked. In tests, a still finer mesh moved barriers by up to 0.04 eV (3%) in eight cases, harder datasets at 600 eV by up to 0.01 eV (1%) in six, and a self-consistent density by as much in five. The fine mesh's own correction can be 0.2 eV (about 10%), so the path that the coarse one chose may not be quite the lowest. The cell's size wasn't tested. Relaxation volumes come from the coarse mesh, and were up to 12% off for five interstitials, and probably about 20% for copper's vacancy, though one doubtful test gave 50%. A hop that seemed to lie well under the highest had only one single point, which can miss its top.", "doubts": ["Some of these results are doubtful; see the notes after them."], "host": {"name": "Ni₂Al₃", "structure": "Ni₂Al₃ type", "space_group": "P-3m1 (164)", "r²SCAN lattice constants, Å": [4.002, 4.001, 4.866], "r²SCAN bulk modulus, under a uniform stretch with no relaxation, GPa": 145, "supercell": "90 sites, about 12 Å or more from their images", "formation energy, eV per atom": {"r²SCAN": -0.65, "r²SCAN+rVV10": -0.64, "PBEsol": -0.62, "RPBE": -0.6}, "r²SCAN mean Bader charges, e": {"Ni": -2.64, "Al": 1.76}}, "traps": "In r²SCAN, the Al vacancy binds this guest by 2.98 eV. In r²SCAN, the Ni vacancy binds this guest by 1.41 eV. Such traps lower the effective diffusivity, but not the steady permeation by interstitials.", "values": {"migration barrier within the (0 0 1) plane, eV": {"static": {"r²SCAN": 0.81, "r²SCAN+rVV10": 0.78, "PBEsol": 0.7, "RPBE": 0.84}, "with zero-point energies": {"r²SCAN": 0.79, "r²SCAN+rVV10": 0.76, "PBEsol": 0.68, "RPBE": 0.82}}, "migration barrier in all three dimensions, eV": {"static": {"r²SCAN": 2.9, "r²SCAN+rVV10": 2.92, "PBEsol": 2.72, "RPBE": 2.47}, "with zero-point energies": {"r²SCAN": 2.9, "r²SCAN+rVV10": 2.92, "PBEsol": 2.72, "RPBE": 2.47}}, "agreement": "r²SCAN, r²SCAN+rVV10, PBEsol and RPBE put the lowest static barrier from 0.70 to 0.84 eV, a spread of 17% of r²SCAN's value.", "diffusivity in the fastest direction": {"direction, in r²SCAN at 400 °C": "within the (0 0 1) plane", "log₁₀ D, with D in m²/s": {"100 °C": {"r²SCAN": -17.3, "r²SCAN+rVV10": -17.0, "PBEsol": -15.7, "RPBE": -17.6}, "400 °C": {"r²SCAN": -12.6, "r²SCAN+rVV10": -12.4, "PBEsol": -11.6, "RPBE": -12.6}, "800 °C": {"r²SCAN": -10.5, "r²SCAN+rVV10": -10.4, "PBEsol": -9.8, "RPBE": -10.3}}, "activation energy at 400 °C, eV": {"r²SCAN": 0.77, "r²SCAN+rVV10": 0.75, "PBEsol": 0.67, "RPBE": 0.82}, "log₁₀ D₀ at 400 °C, with D₀ in m²/s": {"r²SCAN": -6.8, "r²SCAN+rVV10": -6.8, "PBEsol": -6.6, "RPBE": -6.4}}, "diffusivity in the slowest direction": {"direction, in r²SCAN at 400 °C": "along [0 0 1]", "log₁₀ D, with D in m²/s": {"100 °C": {"r²SCAN": -45.1, "r²SCAN+rVV10": -45.4, "PBEsol": -42.6, "RPBE": -39.3}, "400 °C": {"r²SCAN": -27.7, "r²SCAN+rVV10": -27.9, "PBEsol": -26.3, "RPBE": -24.4}, "800 °C": {"r²SCAN": -19.6, "r²SCAN+rVV10": -19.8, "PBEsol": -18.8, "RPBE": -17.6}}, "activation energy at 400 °C, eV": {"r²SCAN": 2.89, "r²SCAN+rVV10": 2.91, "PBEsol": 2.71, "RPBE": 2.46}, "log₁₀ D₀ at 400 °C, with D₀ in m²/s": {"r²SCAN": -6.1, "r²SCAN+rVV10": -6.1, "PBEsol": -6.1, "RPBE": -6.1}}, "log₁₀ of the permeability in the fastest direction, in atoms m⁻¹ s⁻¹": {"under S₂": {"100 °C": {"r²SCAN": -3.3, "r²SCAN+rVV10": 0.0, "PBEsol": 4.5, "RPBE": -4.4}, "400 °C": {"r²SCAN": 6.1, "r²SCAN+rVV10": 7.9, "PBEsol": 10.5, "RPBE": 5.6}, "800 °C": {"r²SCAN": 10.4, "r²SCAN+rVV10": 11.5, "PBEsol": 13.3, "RPBE": 10.3}}, "under H₂S and H₂": {"100 °C": {"r²SCAN": -11.2, "r²SCAN+rVV10": -7.9, "PBEsol": -5.4, "RPBE": -11.7}, "400 °C": {"r²SCAN": 2.7, "r²SCAN+rVV10": 4.5, "PBEsol": 6.1, "RPBE": 2.6}, "800 °C": {"r²SCAN": 9.3, "r²SCAN+rVV10": 10.4, "PBEsol": 11.4, "RPBE": 9.3}}}}, "the lowest form, in r²SCAN": {"form": "The guest is on a site of Ni, 0.56 Å from its centre. An atom of Ni (4.3 Å from the guest) lies off the sites, or shares one.", "guest's nearest atoms' distances, Å": {"Al": [2.18, 2.48, 2.48, 2.54, 2.57, 2.76, 2.76]}, "guest's Bader charge, e": -1.9, "guest's Bader volume, Å³": 23.4, "quanta of the guest's vibrations, meV": [22, 22, 41], "relaxation volume, Å³": 11.6, "strain energy of the fixed cell, eV": 0.05, "atoms around the guest (x y z from it, Å)": "Al 0.00 -0.05 -2.17; Al 2.14 1.16 -0.48; Al -2.14 1.16 -0.48; Al 0.00 -2.50 -0.45; Al 0.00 2.25 1.24; Al -2.01 -1.23 1.44; Al 2.01 -1.23 1.44; Al 0.00 -0.16 3.00; Ni -2.03 1.14 2.06; Ni 2.03 1.14 2.06; Ni 0.00 -2.45 2.05"}, "the highest saddle for travel within the (0 0 1) plane, in r²SCAN": {"on a hop in which": "the guest moves 1.44 Å", "form": "The guest is on a site of Al, 0.32 Å from its centre. An atom of Al (2.6 Å from the guest) lies off the sites, or shares one.", "guest's nearest atoms' distances, Å": {"Ni": [2.22, 2.35, 2.43, 2.56, 2.56], "Al": [2.59, 2.6, 2.81, 2.81]}, "guest's Bader charge, e": -0.98, "guest's Bader volume, Å³": 18.4, "quanta of the guest's vibrations across the path, meV": [23, 32], "relaxation volume, Å³": 7.6, "strain energy of the fixed cell, eV": 0.02, "atoms around the guest (x y z from it, Å)": "Ni 1.74 1.00 -0.95; Ni -0.26 -0.15 -2.33; Ni -0.35 -0.20 2.40; Ni -0.34 -2.38 -0.88; Ni -2.23 0.90 -0.88; Al 1.83 1.05 1.51; Al -2.18 -1.26 0.68; Al 1.77 -1.33 -1.73; Al -0.27 2.20 -1.73; Al -0.18 -2.66 1.55; Al -2.39 1.17 1.55; Al -2.31 -1.33 -2.00"}, "the highest saddle for travel in all three dimensions, in r²SCAN": {"on a hop in which": "an atom of Ni moves 2.9 Å", "form": "The guest lies 0.82 Å from the nearest site, which is one of Ni. Sites with no atom of their own within 0.7 Å: Ni (0.8 Å from the guest), Ni (2.6 Å from the guest). An atom of Ni (3.3 Å from the guest) lies off the sites, or shares one. An atom of Ni (3.4 Å from the guest) lies off the sites, or shares one.", "guest's nearest atoms' distances, Å": {"Al": [2.22, 2.25, 2.36, 2.39, 2.73]}, "guest's Bader charge, e": -1.89, "guest's Bader volume, Å³": 23.0, "quanta of the guest's vibrations, meV": [30, 34, 40], "relaxation volume, Å³": 17.2, "strain energy of the fixed cell, eV": 0.11, "atoms around the guest (x y z from it, Å)": "Al 0.05 -0.63 2.13; Al 0.08 2.18 0.56; Al 2.09 0.45 -1.00; Al -1.88 0.58 -1.36; Al -2.00 -1.79 0.48; Al 2.20 -1.90 0.48; Al 0.12 -0.67 -2.97; Al 0.11 -2.86 -1.32; Ni 0.08 -3.03 1.30; Ni -1.95 -1.75 -2.00; Ni 1.29 1.51 -2.81; Ni 0.07 1.72 2.98; Ni 2.15 -1.80 -2.00"}, "path": {"about": "These hops can be repeated without end, with any steps between forms that differ by under 0.35 Å, which are taken to have no barrier and aren't listed. Energies here are r²SCAN's with the quicker settings, which can be 0.1 eV or more off, over form A, which is the lowest. A form with no energy wasn't fully relaxed in DFT, and its shape may be a learned potential's. A is in none of these hops, so the barrier includes their forms' height over it, and reaching them from A may cost more.", "forms": {"A": {"energy, eV": 0.0, "form": "The guest is on a site of Ni, 0.56 Å from its centre. An atom of Ni (4.3 Å from the guest) lies off the sites, or shares one.", "guest's nearest atoms' distances, Å": {"Al": [2.18, 2.48, 2.48, 2.54, 2.57, 2.76, 2.76]}}, "B": {"energy, eV": 0.51, "form": "The guest lies 1.71 Å from the nearest site, which is one of Al.", "guest's nearest atoms' distances, Å": {"Al": [2.21, 2.21, 2.68, 2.68, 2.77, 2.77], "Ni": [2.28, 2.28]}}, "C": {"energy, eV": 0.69, "form": "The guest lies 0.93 Å from the nearest site, which is one of Al. Site with no atom of its own within 0.7 Å: Al (0.9 Å from the guest). An atom of Al (2.4 Å from the guest) lies off the sites, or shares one.", "guest's nearest atoms' distances, Å": {"Ni": [2.23, 2.35, 2.42, 2.7], "Al": [2.42, 2.45, 2.52, 2.73]}}}, "hops": [{"from": "B", "to": "C", "in which": "an atom of Al moves 1.21 Å", "top, eV": 0.7}, {"from": "C", "to": "C", "in which": "the guest moves 1.44 Å", "top, eV": 0.81}, {"from": "C", "to": "B", "in which": "an atom of Al moves 1.21 Å", "top, eV": 0.7}, {"from": "B", "to": "B", "in which": "the guest moves 0.97 Å and an atom of Al moves 0.96 Å", "top, eV": 0.78}]}, "notes_on_the_results": {"doubts": ["In the lowest interstitial at least one of the host's atoms has left its own site, which may take a high barrier. The values assume that such an atom stays near, though it may go off altogether and leave the guest with a vacancy. By the quicker settings, the guest in the undisturbed crystal lies about 0.5 eV higher, and would have a higher solution energy, a stronger binding to vacancies and perhaps a lower barrier, by up to that much.", "At a limiting saddle it's mostly the host's atoms that move, so its prefactor assumes a quantum of 20 meV for them."]}, "run_times": ["a perfect crystal, relaxed in r²SCAN in VASP, 4 runs (1 to 5 atoms): 50 to 690 s each on 32 vCPUs (AMD EPYC).", "a perfect crystal, relaxed in PBEsol in VASP, 3 runs (1 to 5 atoms): 27 to 239 s each on 32 vCPUs (AMD EPYC, Intel Xeon).", "a perfect crystal, relaxed in RPBE in VASP, 3 runs (1 to 5 atoms): 27 to 380 s each on 32 vCPUs (AMD EPYC).", "a perfect crystal, relaxed in r²SCAN+rVV10 in VASP, 3 runs (1 to 5 atoms): 52 to 560 s each on 32 vCPUs (AMD EPYC, Intel Xeon).", "a reference gas, relaxed in r²SCAN in VASP, with its vibrations, 3 runs (2 to 3 atoms): 197 to 384 s each on 16 vCPUs (AMD EPYC).", "a reference gas, relaxed in PBEsol in VASP, with its vibrations, 3 runs (2 to 3 atoms): 159 to 232 s each on 16 vCPUs (AMD EPYC).", "a reference gas, relaxed in RPBE in VASP, with its vibrations, 3 runs (2 to 3 atoms): 90 to 222 s each on 16 vCPUs (AMD EPYC, Intel Xeon).", "a reference gas, relaxed in r²SCAN+rVV10 in VASP, with its vibrations, 3 runs (2 to 3 atoms): 550 to 1,131 s each on 16 vCPUs (AMD EPYC, Intel Xeon).", "single points in r²SCAN and r²SCAN+rVV10 in VASP, with Bader charges by critic2, and r²SCAN's levels on the fine mesh, 8 runs (90 to 91 atoms): 1,713 to 5,163 s each on 32 vCPUs (AMD EPYC, Intel Xeon).", "a PBEsol single point in VASP, on the coarse mesh, 8 runs (90 to 91 atoms): 302 to 558 s each on 16 vCPUs (AMD EPYC, Intel Xeon).", "a RPBE single point in VASP, on the coarse mesh, 8 runs (90 to 91 atoms): 296 to 573 s each on 16 vCPUs (AMD EPYC, Intel Xeon).", "a search for forms and paths with the learned potential PET-MAD-S 1.6, which only proposes structures (91 atoms): 1,112 s on 8 vCPUs (Intel Xeon).", "a search for forms and paths with the learned potential PET-OMat-S 1.0, which only proposes structures (91 atoms): 1,130 s on 8 vCPUs (AMD EPYC).", "the choice of the next runs, with any further paths from the learned potential PET-MAD-S 1.6, 11 runs: 2 to 309 s each on 4 vCPUs (AMD EPYC, Intel Xeon).", "a r²SCAN single point in VASP, to screen a proposed structure, 60 runs (91 atoms): 273 to 985 s each on 16 vCPUs (AMD EPYC, Intel Xeon).", "a r²SCAN relaxation in VASP, with the guest's force constants, 5 runs (91 atoms): 983 to 1,664 s each on 32 vCPUs (AMD EPYC, Intel Xeon).", "a r²SCAN search for a saddle in VASP, with the guest's force constants and a descent to its ends, 10 runs (91 atoms): 830 to 7,290 s each on 32 vCPUs (AMD EPYC, Intel Xeon).", "PBEsol single points in VASP, with and without spin, 2 runs (91 atoms): 735 to 997 s each on 16 vCPUs (AMD EPYC)."]}